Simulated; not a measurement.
{"title": "Ordered monolayers of R–COOH (R = phenyl) on bare ZrN(100)", "method": "Plane-wave PAW DFT in VASP 6.6.1, at 0 K with no vibrations. rev-vdW-DF2 relaxed the structures, and r²SCAN+rVV10, optB88-vdW and BEEF-vdW are single points on those. The three vdW-DFs use VASP's recommended PAW datasets at 500 eV, and r²SCAN+rVV10 harder ones at 600 eV. The single points have real-space projectors, a dipole correction and on a metal a finer mesh of k-points than the relaxations. Smearing is Gaussian, of 0.15 eV on a metal and otherwise 0.03, and energies are extrapolated to none. At each density, rigid molecules with extended chains were packed from random starts, the learned potential PET-MAD-S with D3 relaxed and varied the best of those, and DFT relaxed the lowest few. The free molecule is the lowest of up to four conformers, with its chain extended. Further searches started with a ring lying flat on the face, and at each density also with an upright molecule beside it. That one had to stay bound to the face.", "known_errors": "This kind of calculation missed our marks against measured monolayers, each of which was compared at its measured density, or else at the one with the lowest energy per molecule. For 33 layers the change of work function was off by 0.5 to 0.6 eV (69 to 87%, by the functional), mostly too negative, which is about as poor as guessing one value. Only 8 of those were measured from a clean face, and there rev-vdW-DF2 was off by 0.4 eV (56%). The tilts of 22 were off by 23° (109%), mostly too large. The thicknesses of 13 were off by 18%, and the densities of 18 by 19%, both mostly too small. The energies are unchecked. A second, harder search of 55 random layers found a packing over 0.1 eV lower for 3 of them, by up to 0.3 eV (16%). It moved their changes of work function, which depend strongly on the packing, by about 0.14 eV (12%) on average, and by up to 1.6 eV. Finer k-points moved 16 layers' energies by at most 0.02 eV (0.3% on average). The layer is a perfect crystal with at most three molecules in its cell, on a flat face. So small a cell can space the heads unevenly, which overstates a layer's crowding. A real layer has disordered chains, domains and pinholes, and may rebuild the face, as thiolates do on Cu, Ag and Au by binding adatoms. The search started from the stated form of the head, with acidic protons free to move, so another form may be lower. No barrier to forming the layer, or to its falling apart, was calculated. The energies leave out the entropy that a gas loses on binding, and any solvent, so they don't by themselves say which density forms. ", "face": {"name": "bare ZrN(100)", "made": "The slab was cut from the bulk crystal, with 4 atomic layers. The lowest 2 are held at the bulk's places. It keeps the lattice constants of r²SCAN+rVV10, and was relaxed again in each layer's own cell.", "known_error": "This slab is thin: with four more planes, one layer's change of work function went from 0.13 to 0.28 eV, and the energy moved by at most 0.05 eV (4%)."}, "molecule": {"formula": "C₇H₆O₂", "smiles": "OC(=O)c1ccccc1", "R": "phenyl"}, "equation": "R–COOH → RCOO* + ½ H₂", "notation": "* marks what is on the face, and a negative energy is downhill from the clean face and the gas. A tilt is from the face's normal, and the thickness runs from the clean face's highest atom to each molecule's highest, both other than H, and is averaged over the cell's molecules. The change of work function is that of the vacuum level over the face, against that under the slab.", "layers": [{"molecules_per_nm²": 4.77, "area_per_molecule_Å²": 21.0, "molecules_in_the_cell": 2, "k_points": "5×9", "energy_of_the_equation_per_molecule_eV": {"rev-vdW-DF2": -3.32, "r²SCAN+rVV10": -3.61, "optB88-vdW": -3.67, "BEEF-vdW": -3.08}, "energy_per_area_in_rev-vdW-DF2_eV_per_nm²": -15.8, "change_of_work_function_eV": {"rev-vdW-DF2": -0.25, "r²SCAN+rVV10": -0.13, "optB88-vdW": -0.2, "BEEF-vdW": -0.15}, "work_function_of_the_clean_slab_eV": {"rev-vdW-DF2": 2.74, "r²SCAN+rVV10": 2.29, "optB88-vdW": 2.71, "BEEF-vdW": 2.71}, "tilt_of_each_tail_degrees": [0, 0], "thickness_Å": 7.0, "each_molecule's_bonds_to_the_face_Å": ["O–Zr 2.19, O–Zr 2.19", "O–Zr 2.19, O–Zr 2.19"], "packings_relaxed_with_the_potential": 78, "DFT's_other_packings_above_it_eV_per_molecule": [0.06, 0.1]}, {"molecules_per_nm²": 3.82, "area_per_molecule_Å²": 26.2, "molecules_in_the_cell": 2, "k_points": "6×6", "energy_of_the_equation_per_molecule_eV": {"rev-vdW-DF2": -3.26, "r²SCAN+rVV10": -3.54, "optB88-vdW": -3.57, "BEEF-vdW": -3.1}, "energy_per_area_in_rev-vdW-DF2_eV_per_nm²": -12.4, "change_of_work_function_eV": {"rev-vdW-DF2": -0.07, "r²SCAN+rVV10": 0.06, "optB88-vdW": -0.01, "BEEF-vdW": 0.03}, "work_function_of_the_clean_slab_eV": {"rev-vdW-DF2": 2.73, "r²SCAN+rVV10": 2.28, "optB88-vdW": 2.7, "BEEF-vdW": 2.71}, "tilt_of_each_tail_degrees": [0, 0], "thickness_Å": 7.0, "each_molecule's_bonds_to_the_face_Å": ["O–Zr 2.20, O–Zr 2.20", "O–Zr 2.20, O–Zr 2.20"], "packings_relaxed_with_the_potential": 80, "DFT's_other_packings_above_it_eV_per_molecule": [0.02, 0.02]}, {"molecules_per_nm²": 3.18, "area_per_molecule_Å²": 31.4, "molecules_in_the_cell": 2, "k_points": "5×6", "energy_of_the_equation_per_molecule_eV": {"rev-vdW-DF2": -3.28, "r²SCAN+rVV10": -3.62, "optB88-vdW": -3.59, "BEEF-vdW": -2.91}, "energy_per_area_in_rev-vdW-DF2_eV_per_nm²": -10.4, "change_of_work_function_eV": {"rev-vdW-DF2": 0.22, "r²SCAN+rVV10": 0.36, "optB88-vdW": 0.28, "BEEF-vdW": 0.32}, "work_function_of_the_clean_slab_eV": {"rev-vdW-DF2": 2.73, "r²SCAN+rVV10": 2.29, "optB88-vdW": 2.7, "BEEF-vdW": 2.7}, "tilt_of_each_tail_degrees": [78, 15], "thickness_Å": 5.2, "each_molecule's_bonds_to_the_face_Å": ["O–Zr 2.19, O–Zr 2.21, C–Zr 2.98", "O–Zr 2.18, O–Zr 2.25"], "packings_relaxed_with_the_potential": 59, "DFT's_other_packings_above_it_eV_per_molecule": [0.12, 0.13]}], "between_the_densities": {"molecules_per_nm²_with_the_lowest_energy_per_molecule": {"rev-vdW-DF2": 4.77, "r²SCAN+rVV10": 3.18, "optB88-vdW": 4.77, "BEEF-vdW": 3.82}, "one_density_is_within_0.05_eV_of_the_lowest_in_every_method": true, "energy_of_each_added_molecule_eV": {"from 3.18 to 3.82 per nm²": {"rev-vdW-DF2": -3.2, "r²SCAN+rVV10": -3.2, "optB88-vdW": -3.4, "BEEF-vdW": -4.0}, "from 3.82 to 4.77 per nm²": {"rev-vdW-DF2": -3.5, "r²SCAN+rVV10": -3.9, "optB88-vdW": -4.1, "BEEF-vdW": -3.0}}, "note": "An added molecule's energy is a small difference between two layers, which magnifies their errors several times."}, "structure_of_one_layer": {"molecules_per_nm²": 4.77, "cell_Å": [[-1.795, 8.977, 0.0], [-4.488, -0.898, 0.0], [0.0, 0.0, 30.0]], "atoms_Å": ["Zr -3.14 4.04 1.00 held", "N -0.90 4.49 1.00 held", "Zr -0.90 4.49 3.29 held", "N -3.14 4.04 3.29 held", "Zr -3.15 4.04 5.56", "N -0.90 4.49 5.65", "Zr -0.91 4.48 7.91", "N -1.32 6.76 7.82", "Zr -2.24 -0.45 1.00 held", "N 0.00 0.00 1.00 held", "Zr 0.00 0.00 3.29 held", "N -2.24 -0.45 3.29 held", "Zr -2.24 -0.45 5.56", "N 0.00 0.00 5.65", "Zr 0.01 0.00 7.91", "N -0.49 2.26 7.82", "Zr -0.45 2.24 1.00 held", "N -2.69 1.80 1.00 held", "Zr -2.69 1.80 3.29 held", "N -0.45 2.24 3.29 held", "Zr -0.46 2.24 5.56", "N -2.70 1.79 5.65", "Zr -2.71 1.79 7.91", "N -3.17 4.01 7.82", "Zr -1.35 6.73 1.00 held", "N -3.59 6.28 1.00 held", "Zr -3.59 6.28 3.29 held", "N -1.35 6.73 3.29 held", "Zr -1.34 6.74 5.56", "N -3.59 6.28 5.65", "Zr -3.58 6.29 7.91", "N -2.21 -0.46 7.82", "O -4.20 -0.51 10.05", "C -3.59 0.45 10.65", "O -2.99 1.40 10.05", "C -3.60 0.45 12.14", "C -2.95 1.48 12.84", "C -2.96 1.48 14.23", "C -3.61 0.46 14.93", "C -4.25 -0.57 14.23", "C -4.25 -0.57 12.84", "H -2.44 2.27 12.28", "H -2.45 2.28 14.77", "H -3.61 0.46 16.02", "H -4.77 -1.36 14.77", "H -4.76 -1.36 12.28", "O -1.32 4.74 10.05", "C -2.25 5.38 10.65", "O -3.17 6.03 10.04", "C -2.25 5.39 12.13", "C -3.24 6.08 12.83", "C -3.24 6.09 14.23", "C -2.25 5.40 14.93", "C -1.26 4.70 14.23", "C -1.25 4.70 12.84", "H -4.02 6.61 12.27", "H -4.03 6.63 14.76", "H -2.25 5.40 16.02", "H -0.47 4.17 14.77", "H -0.48 4.17 12.28"]}, "run_times": ["rev-vdW-DF2 relaxation of a molecule in VASP, with the learned potential PET-MAD-S choosing the steps (15 atoms): 346 s on 32 vCPUs (AMD EPYC).", "single points of a molecule in VASP, in rev-vdW-DF2, optB88-vdW, BEEF-vdW (15 atoms): 244 s on 32 vCPUs (AMD EPYC).", "single points of a molecule in VASP, in r²SCAN+rVV10 (15 atoms): 182 s on 32 vCPUs (AMD EPYC).", "rev-vdW-DF2 relaxation of a molecule in VASP, with the learned potential PET-MAD-S choosing the steps (2 atoms): 160 s on 8 vCPUs (AMD EPYC).", "single points of a molecule in VASP, in rev-vdW-DF2, optB88-vdW, BEEF-vdW (2 atoms): 206 s on 8 vCPUs (AMD EPYC).", "single points of a molecule in VASP, in r²SCAN+rVV10 (2 atoms): 183 s on 8 vCPUs (AMD EPYC).", "search over packings with the learned potential PET-MAD-S and D3, 5 runs (60 to 76 atoms): 215 to 503 s each on 32 vCPUs (AMD EPYC, Intel Xeon).", "rev-vdW-DF2 relaxation in VASP, with the learned potential PET-MAD-S choosing the steps, 7 runs (60 to 76 atoms): 677 to 1,853 s each on 32 vCPUs (AMD EPYC, Intel Xeon).", "rev-vdW-DF2 relaxation in VASP, with the learned potential PET-MAD-S choosing the steps, 12 runs (24 to 48 atoms): 516 to 2,767 s each on 16 vCPUs (AMD EPYC, Intel Xeon).", "single points in VASP, in rev-vdW-DF2, optB88-vdW, BEEF-vdW, 6 runs (60 to 76 atoms): 1,524 to 2,858 s each on 32 vCPUs (AMD EPYC, Intel Xeon).", "single points in VASP, in rev-vdW-DF2, optB88-vdW, BEEF-vdW, 8 runs (24 to 48 atoms): 1,363 to 2,790 s each on 16 vCPUs (AMD EPYC, Intel Xeon).", "single points in VASP, in r²SCAN+rVV10, 6 runs (32 to 76 atoms): 1,890 to 4,657 s each on 32 vCPUs (AMD EPYC, Intel Xeon).", "single points in VASP, in rev-vdW-DF2, with spin, 3 runs (60 to 76 atoms): 500 to 1,169 s each on 32 vCPUs (AMD EPYC).", "search over packings with the learned potential PET-MAD-S and D3, 2 runs (38 atoms): 220 to 233 s each on 16 vCPUs (AMD EPYC, Intel Xeon)."]}